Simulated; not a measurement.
{"material": "P6/mmm NbAu₂(11-20) on Pnma MoO₃(100)", "family": "metals on semiconductors and insulators", "design": {"substrate": "MoO3", "film": "NbAu2", "fit": 1}, "method": "One abrupt interface between two stoichiometric slabs in vacuum, at 0 K, with the film strained to the substrate. Indices are on the axes of each space group's standard setting. Each crystal was relaxed beforehand in r²SCAN+rVV10 in VASP. The learned potential PET-MAD ranked its faces and endings, and with D3 chose the arrangement, and but for magnetic metals and some other magnets set the film's thinning and inner displacements and each slab's far face, which DFT holds as they are. r²SCAN+rVV10 in our DFT code (PAW, 480 eV, dipole correction) relaxed up to 6 Å on each side of the interface, and the same atoms of each slab alone, for up to three pairs of endings. The values are those of the pair with the highest work of separation less the cost of its two cuts, which is the potential's less what the bare slabs gain in DFT. Band edges are those of the unstrained bulk crystals in HSE06, plus any spin–orbit shift from r²SCAN in VASP, lined up by the atoms' potentials in each slab's middle, and followed to the interface along any field there.", "check_against_measurements": {"summary": "The barriers were compared with published measurements on 249 pairs, whatever face was measured and with a pair's two barriers related by its measured gap, and were 0.45 eV off for electrons and 0.53 for holes (root mean square), with the largest misses on wide gaps. Their differences between two substrates under one metal beat predicting none, though for electrons only narrowly without the gaps of over 5 eV, but those between two metals on one substrate didn't: they were 0.44 eV off against 0.38, though 70% of those measured at 0.2 eV or more had the right sign. The works were compared with those of 62 pairs, mostly from liquid drops on ceramics or glass and then raised by 28% (the median by which the solid metals' calculated surface energies exceed their liquids' measured surface tensions), and were 0.76 J/m² too high on average, most of all on nitrides, SiC and diamond, and their differences were worse than predicting none (1.04 against 0.54 J/m²). The dipole is unchecked. Where two metals' barriers were calculated to differ by 0.65 eV or more, the measured difference was typically a third of that, so a ranking of metals is the calculation's, and may not hold in real contacts. The 25 electron barriers that were calculated at 0.6 eV or less, with 1.5 eV or more for holes, were 0.5 eV too low on average. About a fifth of the library was added after this comparison: most of its magnets, ordered alloys and semimetals, every crystal of over 24 atoms, and those with Pr, Nd or a noble gas. Eleven electron barriers with those metals, seven of them Cr's, were then 0.77 eV off, or 0.43 without Cr on BN, which was 2.2 eV too low. Three more were stopped unfinished.", "properties": {"electron barrier": {"bar": "missed, with an error in a change of substrate of 0.63 eV, against a bar of 0.40 and 1.31 for predicting no change", "least_change_taken_as_resolved": "0.65 eV"}, "hole barrier": {"bar": "missed, with an error in a change of substrate of 0.80 eV, against a bar of 0.40 and 1.71 for predicting no change", "least_change_taken_as_resolved": "0.8 eV"}}, "failed": {"a barrier's change between two metals on one substrate": "an error of 0.44 eV, against a bar of 0.40 and 0.38 for predicting no change", "work of separation": "an error in a change of 1.04 J/m², against a bar of 0.45 and 0.54 for predicting no change"}}, "known_limit": "Against measurements of liquid metals on crystals with a gap, this method's works of separation did worse than predicting no change. They are those of ideal, clean faces, and can be many times the measured ones, above all on diamond, SiC and nitrides.", "warnings": ["Nothing tests how far the two crystals would react in time, or whether this interface could be grown. Other faces, endings or oxygen contents can give very different values."], "caution": "Some of these results are doubtful; see the notes after them.", "substrate": {"formula": "MoO3", "space_group": "Pnma", "lattice_lengths_A": [13.616, 3.687, 3.901], "face": "(100)", "cells_in_the_ending": 1, "outer_planes_before_relaxing": "O, MoO at 1.8 Å, O at 2.2 Å", "on_the_relaxed_bare_face": "each element's outermost atom lies at a depth of 0.0 Å for O and 1.7 Å for Mo", "hse06_gap_eV": 3.2, "r2scan_rvv10_gap_without_spin_orbit_coupling_eV": 2.25, "spin_orbit_coupling_included": true, "bare_ionisation_energy_eV": 9.53, "bare_electron_affinity_eV": 6.33}, "film": {"formula": "NbAu2", "space_group": "P6/mmm", "lattice_lengths_A": [4.65, 4.65, 2.733], "face": "(11-20)", "cells_in_the_ending": 1, "outer_planes_before_relaxing": "NbAu₂, NbAu₂ at 2.3 Å", "on_the_relaxed_bare_face": "each element's outermost atom lies at a depth of 0.0 Å for Au and 0.3 Å for Nb", "note": "The lattice lengths are the unstrained crystal's, and the bare levels the strained film's.", "bare_work_function_eV": 5.17}, "fit": "2 cells of NbAu₂(11-20) on 3 of MoO₃(100), with [0001] along [011], in 43.2 Å² and 102 atoms; the film is strained by +2.0% and −3.9% in the plane and +0.9% along its normal", "values": {"electron_barrier_eV": 0.24, "hole_barrier_eV": 2.96, "work_of_separation_J_per_m2": 1.41, "shortest_distance_across_A": 2.1, "interface_dipole_eV": -1.4}, "standard_errors": {"electron_barrier_eV": 0.2, "hole_barrier_eV": 0.2, "interface_dipole_eV": 0.2}, "definitions": {"electron_barrier_eV": "The substrate's conduction edge less the Fermi level.", "hole_barrier_eV": "The Fermi level less the substrate's valence edge.", "work_of_separation_J_per_m2": "The energy to part the interface into two relaxed slabs, with the film still strained.", "shortest_distance_across_A": "The shortest distance between an atom of the substrate and one of the film.", "interface_dipole_eV": "How far joining raises the film's levels against the substrate's, from where a common vacuum level puts them.", "standard_errors": "Rough allowances for tied endings, a field in a slab, charge in r²SCAN's bands or a semimetal's gap on the k-mesh. They aren't statistical, and leave out the method's own error."}, "search": ["the learned potential PET-MAD, with D3's dispersion, relaxed 32 placings, and has a work of separation of 1.41 J/m² for this one", "MoO₃ ends, before relaxing and in one cell of its face, in O, MoO at 1.8 Å, O at 2.2 Å", "NbAu₂ ends, before relaxing and in one cell of its face, in NbAu₂, NbAu₂ at 2.3 Å"], "other_endings": [], "bonding": "shortest distance across 2.10 Å (Nb–O, the film's atom first); contacts within 1.17 times their covalent radii and 0.7 Å of both atoms' shortest: Nb–O 9.3 per nm² at 2.10–2.17 Å, Au–O 4.6 per nm² at 2.26 Å", "structure": {"cell_A": [[3.687, 3.901, 0.0], [-7.374, 3.901, 0.0], [0.0, 0.0, 44.8]], "symbols": "O Mo O O O O Mo O O Mo O O O O Mo O O Mo O O O O Mo O O Mo O O O O Mo O O Mo O O O O Mo O O Mo O O O O Mo O O Mo O O O O Mo O O Mo O O O O Mo O O Mo O O O O Mo O Nb Au Au Nb Au Au Nb Au Au Nb Au Au Nb Au Au Nb Au Au Nb Au Au Nb Au Au Nb Au Au Nb Au Au", "substrate_atoms": 72, "positions_from_the_learned_potential_A": [[-2.77, 4.01, 6.9], [-2.77, 4.18, 8.56], [-2.77, 5.92, 8.78], [-0.93, 3.89, 9.1], [-6.46, 3.9, 10.94], [-0.93, 5.78, 11.24], [-4.61, 3.61, 11.47], [-4.61, 3.77, 13.13], [-2.77, 5.72, 13.73], [-2.77, 5.55, 15.39], [-6.45, 3.82, 15.62], [-0.92, 5.85, 15.92], [-2.77, 5.85, 17.74], [-0.92, 3.98, 18.05], [-0.92, 6.15, 18.27], [-0.92, 5.99, 19.94], [-2.77, 4.04, 20.53], [-2.77, 4.21, 22.19], [-2.76, 5.95, 22.44], [-0.92, 3.94, 22.81], [-6.42, 3.96, 24.65], [-0.96, 5.72, 25.08], [-4.6, 3.58, 24.98], [-4.45, 3.92, 26.67], [-6.45, 4.01, 6.9], [-6.45, 4.18, 8.56], [0.92, 2.02, 8.78], [-4.61, 3.89, 9.1], [0.92, 3.9, 10.94], [-4.61, 5.78, 11.24], [2.76, 3.61, 11.47], [2.77, 3.77, 13.13], [0.92, 1.82, 13.73], [0.92, 1.65, 15.39], [0.92, 3.82, 15.62], [-4.61, 5.85, 15.92], [0.92, 1.95, 17.74], [-4.61, 3.98, 18.05], [-4.61, 6.15, 18.27], [-4.61, 5.99, 19.94], [-6.45, 4.04, 20.53], [-6.44, 4.2, 22.19], [0.92, 2.04, 22.43], [-4.61, 3.93, 22.81], [0.89, 3.99, 24.5], [-4.62, 5.9, 25.05], [2.74, 3.72, 24.94], [2.38, 4.26, 26.8], [0.92, 4.01, 6.9], [0.92, 4.18, 8.56], [-2.77, 2.02, 8.78], [2.76, 3.89, 9.1], [-2.77, 3.9, 10.94], [-0.93, 1.88, 11.24], [-0.92, 3.61, 11.47], [-0.92, 3.77, 13.13], [-2.77, 1.82, 13.73], [-2.77, 1.65, 15.39], [-2.77, 3.82, 15.62], [-0.92, 1.95, 15.92], [-2.77, 1.95, 17.74], [2.77, 3.98, 18.05], [-0.92, 2.25, 18.27], [-0.92, 2.08, 19.94], [0.92, 4.04, 20.53], [0.92, 4.21, 22.19], [-2.75, 2.05, 22.42], [2.78, 3.89, 22.84], [-2.76, 3.91, 24.55], [-0.92, 1.88, 24.73], [-0.89, 3.62, 24.94], [-0.47, 3.36, 26.82], [0.95, 3.74, 37.57], [-1.8, 4.61, 37.89], [-3.67, 6.79, 37.9], [-1.82, 6.66, 35.51], [2.82, 3.74, 35.4], [-0.92, 3.74, 35.4], [0.95, 3.73, 33.09], [-1.82, 4.71, 33.09], [-3.66, 6.67, 33.09], [-1.82, 6.68, 30.76], [2.76, 3.72, 30.77], [-0.86, 3.75, 30.77], [-0.88, 1.86, 28.32], [-1.96, 4.67, 28.49], [-3.46, 6.91, 28.45], [-0.9, 1.79, 37.57], [-3.64, 2.66, 37.89], [-5.52, 4.84, 37.9], [-3.67, 4.71, 35.51], [0.97, 1.79, 35.4], [-2.76, 1.79, 35.4], [-0.9, 1.78, 33.09], [-3.66, 2.76, 33.09], [-5.5, 4.72, 33.09], [-3.67, 4.71, 30.78], [0.91, 1.77, 30.77], [-2.7, 1.79, 30.77], [0.96, 3.82, 28.33], [-3.68, 2.6, 28.43], [-5.43, 5.07, 28.39]], "relaxed_positions_A": [[-2.77, 4.01, 6.9], [-2.77, 4.18, 8.56], [-2.77, 5.92, 8.78], [-0.93, 3.89, 9.1], [-6.46, 3.9, 10.94], [-0.93, 5.78, 11.24], [-4.61, 3.61, 11.47], [-4.61, 3.77, 13.13], [-2.77, 5.72, 13.73], [-2.77, 5.55, 15.39], [-6.45, 3.82, 15.62], [-0.92, 5.85, 15.92], [-2.77, 5.85, 17.74], [-0.92, 3.98, 18.05], [-0.92, 6.15, 18.27], [-0.92, 5.99, 19.94], [-2.77, 4.04, 20.53], [-2.76, 4.16, 22.2], [-2.76, 5.95, 22.42], [-0.92, 3.97, 22.84], [-6.42, 4.0, 24.66], [-0.96, 5.77, 25.07], [-4.61, 3.64, 25.0], [-4.49, 3.91, 26.71], [-6.45, 4.01, 6.9], [-6.45, 4.18, 8.56], [0.92, 2.02, 8.78], [-4.61, 3.89, 9.1], [0.92, 3.9, 10.94], [-4.61, 5.78, 11.24], [2.76, 3.61, 11.47], [2.77, 3.77, 13.13], [0.92, 1.82, 13.73], [0.92, 1.65, 15.39], [0.92, 3.82, 15.62], [-4.61, 5.85, 15.92], [0.92, 1.95, 17.74], [-4.61, 3.98, 18.05], [-4.61, 6.15, 18.27], [-4.61, 5.99, 19.94], [-6.45, 4.04, 20.53], [-6.45, 4.14, 22.19], [0.9, 2.03, 22.42], [-4.61, 3.97, 22.82], [0.89, 4.0, 24.58], [-4.6, 5.96, 25.12], [2.73, 3.79, 24.98], [2.36, 4.26, 26.89], [0.92, 4.01, 6.9], [0.92, 4.18, 8.56], [-2.77, 2.02, 8.78], [2.76, 3.89, 9.1], [-2.77, 3.9, 10.94], [-0.93, 1.88, 11.24], [-0.92, 3.61, 11.47], [-0.92, 3.77, 13.13], [-2.77, 1.82, 13.73], [-2.77, 1.65, 15.39], [-2.77, 3.82, 15.62], [-0.92, 1.95, 15.92], [-2.77, 1.95, 17.74], [2.77, 3.98, 18.05], [-0.92, 2.25, 18.27], [-0.92, 2.08, 19.94], [0.92, 4.04, 20.53], [0.92, 4.15, 22.19], [-2.75, 2.03, 22.41], [2.76, 3.92, 22.86], [-2.77, 3.91, 24.56], [-0.93, 1.92, 24.84], [-0.91, 3.69, 24.99], [-0.51, 3.41, 26.89], [0.95, 3.82, 37.6], [-1.79, 4.69, 37.92], [-3.67, 6.87, 37.92], [-1.82, 6.74, 35.54], [2.82, 3.81, 35.43], [-0.92, 3.82, 35.43], [0.95, 3.81, 33.11], [-1.82, 4.78, 33.11], [-3.65, 6.75, 33.12], [-1.81, 6.76, 30.79], [2.74, 3.81, 30.81], [-0.85, 3.81, 30.8], [-0.9, 1.89, 28.36], [-1.88, 4.79, 28.53], [-3.56, 6.84, 28.53], [-0.89, 1.87, 37.6], [-3.64, 2.74, 37.92], [-5.51, 4.92, 37.92], [-3.66, 4.79, 35.54], [0.97, 1.86, 35.43], [-2.76, 1.87, 35.43], [-0.9, 1.86, 33.11], [-3.66, 2.83, 33.11], [-5.5, 4.8, 33.12], [-3.67, 4.78, 30.8], [0.92, 1.82, 30.77], [-2.72, 1.89, 30.78], [0.95, 3.86, 28.38], [-3.64, 2.74, 28.45], [-5.51, 5.0, 28.41]], "largest_force_eV_per_A": 0.076}, "notes_on_the_results": {"warnings": ["The Fermi level has reached r²SCAN's own conduction band, whose carriers hold it back, so the barriers are less sure. The edges are read just behind the relaxed atoms."]}, "run_times": ["structure search with the learned potential PET-MAD and D3 (102 atoms): 229 s on 16 vCPUs (AMD EPYC).", "r²SCAN+rVV10 potentials and edges of a bulk crystal in our DFT code (16 atoms): 6 s on 16 vCPUs (AMD EPYC).", "HSE06 band edges of a bulk crystal in our DFT code (16 atoms): 13 s on 16 vCPUs (Intel Xeon).", "r²SCAN+rVV10 relaxation of a slab in our DFT code, 3 runs (30 to 102 atoms): 51 to 639 s each on 16 vCPUs (Intel Xeon).", "r²SCAN+rVV10 single point of a slab in our DFT code, 3 runs (30 to 102 atoms): 55 to 260 s each on 16 vCPUs (Intel Xeon)."]}